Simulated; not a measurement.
{"material": "P4₂/mnm MgF₂(101) on Pnma BaCO₃(100)", "family": "junctions of semiconductors and insulators", "design": {"substrate": "BaCO3", "film": "MgF2", "fit": 1}, "method": "One abrupt interface between two stoichiometric slabs in vacuum, at 0 K, with the film strained to the substrate. Indices are on the axes of each space group's standard setting. Each crystal was relaxed beforehand in r²SCAN+rVV10 in VASP. The learned potential PET-MAD ranked its faces and endings, and with D3 chose the arrangement, and but for magnetic metals and some other magnets set the film's thinning and inner displacements and each slab's far face, which DFT holds as they are. r²SCAN+rVV10 in our DFT code (PAW, 480 eV, dipole correction) relaxed up to 6 Å on each side of the interface, and the same atoms of each slab alone, for up to three pairs of endings. The values are those of the pair with the highest work of separation less the cost of its two cuts, which is the potential's less what the bare slabs gain in DFT. Band edges are those of the unstrained bulk crystals in HSE06, plus any spin–orbit shift from r²SCAN in VASP, lined up by the atoms' potentials in each slab's middle, and followed to the interface along any field there.", "check_against_measurements": {"summary": "The valence offsets were compared with published measurements on 103 pairs, whatever face was measured, and the conduction offsets on 40, many of them derived from measured gaps. They were 0.91 and 0.93 eV off (root mean square). Half of the valence offsets were within 0.38 eV, but 19 missed by over 1 eV, and the worst by 3.9 eV. Sorted afterwards, those with a face that is said to be made neutral by a partly filled plane, or with a warning of a field, did no better than predicting no change, and those with a gap of over 6 eV were about 1.2 eV off. The work and the dipole are unchecked. About a fifth of the library was added after this comparison: most of its magnets, ordered alloys and semimetals, every crystal of over 24 atoms, and those with Pr, Nd or a noble gas.", "properties": {"valence offset": {"bar": "missed, with a mean error in a change of 0.92 eV, against a bar of 0.35 and 1.76 for predicting no change", "least_change_taken_as_resolved": "0.95 eV"}, "conduction offset": {"bar": "missed, with a mean error in a change of 0.70 eV, against a bar of 0.35 and 1.42 for predicting no change", "least_change_taken_as_resolved": "0.95 eV"}}}, "warnings": ["Nothing tests how far the two crystals would react in time, or whether this interface could be grown. Other faces, endings or oxygen contents can give very different values."], "substrate": {"formula": "BaCO3", "space_group": "Pnma", "lattice_lengths_A": [6.271, 5.323, 8.919], "face": "(100)", "cells_in_the_ending": 1, "outer_planes_before_relaxing": "CO₃, Ba₂ at 1.0 Å, CO₃ at 2.1 Å", "on_the_relaxed_bare_face": "each element's outermost atom lies at a depth of 0.0 Å for C, 0.0 Å for O and 0.9 Å for Ba", "hse06_gap_eV": 6.26, "r2scan_rvv10_gap_without_spin_orbit_coupling_eV": 4.91, "spin_orbit_coupling_included": true, "bare_ionisation_energy_eV": 6.85, "bare_electron_affinity_eV": 0.59}, "film": {"formula": "MgF2", "space_group": "P4_2/mnm", "lattice_lengths_A": [4.586, 4.586, 3.027], "face": "(101)", "cells_in_the_ending": 1, "outer_planes_before_relaxing": "F₂, Mg₂ at 0.8 Å, F₂ at 1.5 Å, F₂ at 2.5 Å", "on_the_relaxed_bare_face": "each element's outermost atom lies at a depth of 0.0 Å for F and 0.8 Å for Mg", "note": "The lattice lengths are the unstrained crystal's, and the bare levels the strained film's.", "hse06_gap_eV": 9.63, "r2scan_rvv10_gap_without_spin_orbit_coupling_eV": 8.14, "spin_orbit_coupling_included": false, "bare_ionisation_energy_eV": 10.76, "bare_electron_affinity_eV": 1.12}, "fit": "2 cells of MgF₂(101) on 1 of BaCO₃(100), with [10-1] along [010], in 47.5 Å² and 156 atoms; the film is strained by −2.8% and −3.1% in the plane and +2.4% along its normal", "values": {"valence_offset_eV": -2.73, "conduction_offset_eV": 0.64, "work_of_separation_J_per_m2": 0.83, "shortest_distance_across_A": 2.04, "interface_dipole_eV": 1.17, "alignment": "straddling (type I), with the lower conduction edge in BaCO₃ and the higher valence edge in BaCO₃"}, "standard_errors": {}, "definitions": {"valence_offset_eV": "The film's valence edge less the substrate's.", "conduction_offset_eV": "The film's conduction edge less the substrate's.", "work_of_separation_J_per_m2": "The energy to part the interface into two relaxed slabs, with the film still strained.", "shortest_distance_across_A": "The shortest distance between an atom of the substrate and one of the film.", "interface_dipole_eV": "How far joining raises the film's levels against the substrate's, from where a common vacuum level puts them."}, "search": ["the learned potential PET-MAD, with D3's dispersion, relaxed 32 placings, and has a work of separation of 0.87 J/m² for this one", "BaCO₃ ends, before relaxing and in one cell of its face, in CO₃, Ba₂ at 1.0 Å, CO₃ at 2.1 Å", "MgF₂ ends, before relaxing and in one cell of its face, in F₂, Mg₂ at 0.8 Å, F₂ at 1.5 Å, F₂ at 2.5 Å"], "other_endings": [], "bonding": "shortest distance across 2.04 Å (Mg–O, the film's atom first); contacts within 1.17 times their covalent radii and 0.7 Å of both atoms' shortest: Mg–O 4.2 per nm² at 2.04–2.06 Å, F–Ba 6.3 per nm² at 2.61–2.94 Å", "structure": {"cell_A": [[5.323, 0.0, 0.0], [0.0, 8.919, 0.0], [0.0, 0.0, 53.76]], "symbols": "O O C O Ba Ba O C O O O O C O Ba Ba O C O O C O O O Ba Ba O C O O O O C O Ba Ba O C O O O O C O Ba Ba O C O O C O O O Ba Ba O C O O F F Mg Mg F F F F Mg Mg F F F F Mg Mg F F F F Mg Mg F F F F Mg Mg F F F F Mg Mg F F F F Mg Mg F F F F Mg Mg F F F F Mg Mg F F F F Mg Mg F F F F Mg Mg F F F F Mg Mg F F F F Mg Mg F F F F Mg Mg F F F F Mg Mg F F F F Mg Mg F F", "substrate_atoms": 60, "positions_from_the_learned_potential_A": [[0.22, 1.58, 7.43], [2.45, 1.58, 7.46], [1.33, 2.24, 7.41], [1.34, 3.52, 7.43], [1.33, 8.27, 8.38], [3.99, 3.58, 8.28], [3.99, 8.02, 9.27], [3.99, 6.72, 9.27], [5.11, 6.09, 9.26], [2.87, 6.09, 9.25], [0.22, 2.82, 10.47], [2.45, 2.82, 10.47], [1.33, 2.18, 10.46], [1.33, 0.89, 10.51], [1.33, 5.2, 11.39], [3.99, 0.74, 11.49], [3.99, 5.34, 12.44], [3.99, 6.64, 12.49], [5.11, 7.28, 12.49], [2.87, 7.28, 12.49], [1.33, 2.28, 13.55], [0.21, 1.63, 13.55], [2.45, 1.63, 13.55], [1.33, 3.58, 13.6], [1.33, 8.17, 14.56], [3.99, 3.71, 14.61], [3.99, 8.04, 15.58], [3.99, 6.74, 15.63], [5.11, 6.09, 15.63], [2.87, 6.09, 15.63], [0.21, 2.82, 16.68], [2.45, 2.82, 16.68], [1.33, 2.18, 16.68], [1.33, 0.88, 16.73], [1.33, 5.21, 17.7], [3.99, 0.75, 17.75], [3.99, 5.34, 18.71], [3.99, 6.64, 18.76], [5.11, 7.28, 18.76], [2.87, 7.28, 18.76], [0.21, 1.63, 19.82], [2.45, 1.63, 19.82], [1.33, 2.28, 19.82], [1.33, 3.57, 19.89], [1.34, 8.18, 20.82], [3.99, 3.71, 20.9], [4.0, 8.01, 21.99], [3.99, 6.72, 21.85], [5.11, 6.09, 21.75], [2.87, 6.1, 21.74], [1.38, 2.12, 23.07], [0.25, 2.75, 23.04], [2.49, 2.79, 23.08], [1.4, 0.83, 23.13], [1.26, 5.2, 23.94], [4.09, 0.72, 24.09], [3.96, 5.6, 24.33], [3.79, 6.57, 25.12], [4.78, 7.34, 25.44], [2.6, 6.86, 25.56], [1.55, 7.45, 46.35], [4.21, 6.83, 46.35], [2.66, 6.14, 45.53], [5.32, 8.13, 45.53], [3.71, 0.17, 44.83], [1.04, 0.73, 44.83], [5.25, 7.4, 43.71], [2.59, 6.87, 43.71], [1.01, 6.01, 42.96], [3.67, 8.27, 42.97], [2.11, 0.2, 42.16], [4.77, 0.7, 42.16], [3.62, 7.37, 41.17], [0.96, 6.91, 41.17], [4.74, 6.03, 40.37], [2.07, 8.26, 40.36], [0.52, 0.22, 39.56], [3.19, 0.68, 39.56], [2.01, 7.37, 38.58], [4.67, 6.91, 38.58], [3.12, 6.03, 37.78], [0.46, 8.26, 37.78], [4.23, 0.22, 36.97], [1.57, 0.68, 36.97], [0.39, 7.37, 36.0], [3.05, 6.91, 35.99], [1.51, 6.03, 35.19], [4.17, 8.26, 35.19], [2.62, 0.22, 34.38], [5.28, 0.68, 34.39], [4.1, 7.37, 33.41], [1.44, 6.91, 33.41], [5.21, 6.03, 32.6], [2.55, 8.26, 32.6], [1.0, 0.21, 31.78], [3.68, 0.67, 31.79], [2.48, 7.38, 30.81], [5.14, 6.92, 30.81], [3.59, 6.07, 29.99], [0.93, 8.22, 29.97], [4.76, 0.23, 29.12], [2.08, 0.66, 29.25], [0.94, 7.41, 28.1], [3.61, 6.9, 28.17], [2.03, 5.98, 27.31], [4.69, 8.3, 27.25], [3.23, 0.54, 26.55], [0.48, 0.87, 26.47], [1.55, 2.99, 46.35], [4.21, 2.37, 46.35], [2.66, 1.68, 45.53], [5.32, 3.67, 45.53], [3.71, 4.63, 44.83], [1.04, 5.19, 44.83], [5.25, 2.94, 43.71], [2.59, 2.41, 43.71], [1.01, 1.55, 42.96], [3.67, 3.81, 42.97], [2.11, 4.66, 42.16], [4.77, 5.16, 42.16], [3.62, 2.91, 41.17], [0.96, 2.45, 41.17], [4.74, 1.57, 40.37], [2.07, 3.8, 40.36], [0.52, 4.68, 39.56], [3.19, 5.14, 39.56], [2.01, 2.91, 38.58], [4.67, 2.45, 38.58], [3.12, 1.57, 37.78], [0.46, 3.8, 37.78], [4.23, 4.68, 36.97], [1.57, 5.14, 36.97], [0.39, 2.91, 36.0], [3.05, 2.45, 35.99], [1.51, 1.57, 35.19], [4.17, 3.8, 35.19], [2.62, 4.68, 34.38], [5.28, 5.14, 34.39], [4.1, 2.91, 33.41], [1.44, 2.45, 33.41], [5.21, 1.57, 32.6], [2.55, 3.8, 32.6], [1.01, 4.68, 31.8], [3.65, 5.16, 31.8], [2.52, 2.91, 30.82], [5.18, 2.44, 30.82], [3.65, 1.55, 30.02], [0.98, 3.8, 30.02], [4.74, 4.71, 29.29], [2.06, 5.17, 29.18], [0.85, 2.91, 28.24], [3.53, 2.46, 28.28], [1.94, 1.52, 27.53], [4.6, 3.89, 27.55], [3.03, 4.41, 26.67], [0.5, 4.98, 26.57]], "relaxed_positions_A": [[0.22, 1.58, 7.43], [2.45, 1.58, 7.46], [1.33, 2.24, 7.41], [1.34, 3.52, 7.43], [1.33, 8.27, 8.38], [3.99, 3.58, 8.28], [3.99, 8.02, 9.27], [3.99, 6.72, 9.27], [5.11, 6.09, 9.26], [2.87, 6.09, 9.25], [0.22, 2.82, 10.47], [2.45, 2.82, 10.47], [1.33, 2.18, 10.46], [1.33, 0.89, 10.51], [1.33, 5.2, 11.39], [3.99, 0.74, 11.49], [3.99, 5.34, 12.44], [3.99, 6.64, 12.49], [5.11, 7.28, 12.49], [2.87, 7.28, 12.49], [1.33, 2.28, 13.55], [0.21, 1.63, 13.55], [2.45, 1.63, 13.55], [1.33, 3.58, 13.6], [1.33, 8.17, 14.56], [3.99, 3.71, 14.61], [3.99, 8.04, 15.58], [3.99, 6.74, 15.63], [5.11, 6.09, 15.63], [2.87, 6.09, 15.63], [0.21, 2.82, 16.68], [2.45, 2.82, 16.68], [1.33, 2.18, 16.68], [1.33, 0.88, 16.73], [1.33, 5.21, 17.7], [3.99, 0.75, 17.75], [3.99, 5.34, 18.71], [3.99, 6.64, 18.76], [5.11, 7.28, 18.76], [2.87, 7.28, 18.76], [0.21, 1.63, 19.82], [2.45, 1.63, 19.82], [1.33, 2.28, 19.82], [1.33, 3.57, 19.89], [1.33, 8.18, 20.82], [3.99, 3.7, 20.91], [3.99, 8.01, 21.99], [3.99, 6.72, 21.84], [5.11, 6.09, 21.74], [2.87, 6.1, 21.74], [1.37, 2.13, 23.05], [0.24, 2.75, 23.04], [2.47, 2.79, 23.07], [1.39, 0.84, 23.09], [1.26, 5.22, 23.93], [4.07, 0.72, 24.09], [3.96, 5.6, 24.31], [3.8, 6.57, 25.1], [4.8, 7.35, 25.42], [2.62, 6.86, 25.56], [1.55, 7.45, 46.36], [4.21, 6.83, 46.36], [2.66, 6.14, 45.54], [5.32, 8.13, 45.54], [3.71, 0.17, 44.84], [1.05, 0.73, 44.83], [5.25, 7.4, 43.72], [2.59, 6.87, 43.72], [1.01, 6.01, 42.97], [3.67, 8.27, 42.97], [2.11, 0.2, 42.17], [4.77, 0.7, 42.17], [3.63, 7.37, 41.18], [0.97, 6.91, 41.18], [4.74, 6.02, 40.37], [2.08, 8.25, 40.37], [0.53, 0.22, 39.57], [3.19, 0.68, 39.57], [2.01, 7.37, 38.59], [4.67, 6.91, 38.59], [3.12, 6.02, 37.78], [0.46, 8.25, 37.78], [4.24, 0.22, 36.98], [1.58, 0.68, 36.98], [0.4, 7.37, 36.0], [3.06, 6.91, 36.0], [1.51, 6.02, 35.2], [4.17, 8.25, 35.2], [2.62, 0.22, 34.39], [5.28, 0.68, 34.39], [4.11, 7.37, 33.42], [1.44, 6.91, 33.41], [5.22, 6.02, 32.61], [2.56, 8.25, 32.61], [1.01, 0.21, 31.78], [3.69, 0.67, 31.79], [2.48, 7.37, 30.81], [5.15, 6.92, 30.81], [3.6, 6.06, 29.99], [0.94, 8.22, 29.96], [4.76, 0.23, 29.11], [2.09, 0.66, 29.25], [0.95, 7.42, 28.08], [3.62, 6.89, 28.16], [2.04, 5.97, 27.3], [4.69, 8.3, 27.24], [3.23, 0.54, 26.55], [0.48, 0.89, 26.46], [1.55, 2.99, 46.36], [4.21, 2.37, 46.36], [2.66, 1.68, 45.54], [5.32, 3.67, 45.54], [3.71, 4.63, 44.84], [1.05, 5.19, 44.83], [5.25, 2.94, 43.72], [2.59, 2.41, 43.72], [1.01, 1.55, 42.97], [3.67, 3.81, 42.97], [2.11, 4.66, 42.17], [4.77, 5.16, 42.17], [3.63, 2.91, 41.18], [0.97, 2.45, 41.18], [4.74, 1.57, 40.37], [2.08, 3.8, 40.37], [0.53, 4.68, 39.57], [3.19, 5.14, 39.57], [2.01, 2.91, 38.59], [4.67, 2.45, 38.59], [3.12, 1.57, 37.78], [0.46, 3.8, 37.78], [4.24, 4.68, 36.98], [1.58, 5.14, 36.98], [0.4, 2.91, 36.0], [3.06, 2.45, 36.0], [1.51, 1.57, 35.2], [4.17, 3.8, 35.2], [2.62, 4.68, 34.39], [5.28, 5.14, 34.39], [4.11, 2.91, 33.42], [1.44, 2.45, 33.41], [5.22, 1.57, 32.61], [2.56, 3.8, 32.61], [1.02, 4.68, 31.8], [3.66, 5.16, 31.8], [2.52, 2.9, 30.83], [5.19, 2.44, 30.82], [3.65, 1.54, 30.02], [0.99, 3.8, 30.03], [4.75, 4.7, 29.28], [2.07, 5.17, 29.17], [0.84, 2.91, 28.24], [3.52, 2.47, 28.29], [1.94, 1.51, 27.53], [4.6, 3.89, 27.55], [3.04, 4.39, 26.65], [0.5, 4.97, 26.56]], "largest_force_eV_per_A": 0.043}, "run_times": ["structure search with the learned potential PET-MAD and D3 (156 atoms): 372 s on 16 vCPUs (Intel Xeon).", "r²SCAN+rVV10 potentials and edges of a bulk crystal in our DFT code, 2 runs (6 to 20 atoms): 3 to 6 s each on 16 vCPUs (AMD EPYC).", "HSE06 band edges of a bulk crystal in our DFT code, 2 runs (6 to 20 atoms): 5 to 8 s each on 16 vCPUs (AMD EPYC, Intel Xeon).", "r²SCAN+rVV10 relaxation of a slab in our DFT code, 3 runs (60 to 156 atoms): 56 to 414 s each on 16 vCPUs (AMD EPYC).", "r²SCAN+rVV10 single point of a slab in our DFT code, 3 runs (60 to 156 atoms): 40 to 152 s each on 16 vCPUs (AMD EPYC)."]}